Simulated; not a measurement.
{"series": "Adsorption of the methylchlorosilanes on TiN(111), with a full layer of O in the places of the next N, and H on one O in three, beyond DFT", "what_changes": "the number of Cl", "about": "These values are gathered from the members' own records, and the series may have further members that aren't given here. A pair of members is compared in the methods that have both. The methods disagree on it if two put it in opposite orders, each by more than any stated margin, and it's otherwise too close to tell if one is within that margin. Signs are counted likewise. A percentage is null where the mean size is within the margin. Agreement between methods doesn't show that they're right.", "quantities": [{"quantity": "adsorption energy, in eV", "methods_and_checks": ["Plane-wave PAW DFT, with one adsorbate in a periodic slab's cell. A learned potential proposed the poses, r²SCAN+rVV10 relaxed the best, and the other functionals took its lowest structure, which they relaxed again on metals and left as it was elsewhere, so another form may be lower in them. Each value is for the lowest structure found in which the adsorbate stays whole, counted from the clean slab and the free adsorbate, and is negative for binding. A member that reacted in every start, or in effect in its lowest structure, is missing. Reactions weren't searched for and no barrier was calculated, so a member with no remark on a lower product may be only metastable too. Members can also differ in their cell, as each one's coverage shows, and unlike surfaces in their slab's thickness and in how fully they're ended. The methods beyond DFT are single points on r²SCAN+rVV10's structures. The RPA takes the whole slab and PBEsol's orbitals, and rSE adds renormalised single excitations. A CCSD(T)-corrected value is RPA+rSE's on the slab, or failing that r²SCAN+rVV10's, plus CCSD(T)'s difference from it on a capped cluster."], "members": [{"member": "SiMe3Cl", "note": "1.1 per nm²; hydrogen-bonded; in r²SCAN+rVV10 its class is unchecked against measurements; in RPA its class is unchecked against measurements", "RPA": -0.5, "r²SCAN+rVV10": -0.61, "rev-vdW-DF2": -0.56, "vdW-DF2": -0.57}, {"member": "SiCl4", "note": "1.1 per nm²; no bond to the surface; in r²SCAN+rVV10 its class is unchecked against measurements; in RPA its class is unchecked against measurements", "RPA": -0.44, "r²SCAN+rVV10": -0.52, "rev-vdW-DF2": -0.46, "vdW-DF2": -0.49}], "agreement": {"margin": 0.05, "all methods": {"on_each_member's_sign": {"agree": 2, "disagree": 0}, "on_each_pair's_order": {"agree": 1, "disagree": 0}}, "r²SCAN+rVV10 against RPA": {"on_each_member's_sign": {"agree": 2, "disagree": 0}, "on_each_pair's_order": {"agree": 1, "disagree": 0}, "mean_difference": -0.095, "mean_absolute_difference_as_percent_of_the_mean_size": 20.2, "mean_absolute_difference_in_changes_between_members_as_percent_of_their_mean_size": 50.0}, "rev-vdW-DF2 against RPA": {"on_each_member's_sign": {"agree": 2, "disagree": 0}, "on_each_pair's_order": {"agree": 1, "disagree": 0}, "mean_difference": -0.04, "mean_absolute_difference_as_percent_of_the_mean_size": 8.5, "mean_absolute_difference_in_changes_between_members_as_percent_of_their_mean_size": 66.7}, "vdW-DF2 against RPA": {"on_each_member's_sign": {"agree": 2, "disagree": 0}, "on_each_pair's_order": {"agree": 1, "disagree": 0}, "mean_difference": -0.06, "mean_absolute_difference_as_percent_of_the_mean_size": 12.8, "mean_absolute_difference_in_changes_between_members_as_percent_of_their_mean_size": 33.3}}}]}